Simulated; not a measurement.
{"property": "segregation of a dopant, solute or vacancy to a planar fault", "host": "Ge", "host_structure": "diamond-cubic", "fault": "intrinsic stacking fault on (1 1 1)", "guest": "Bi on a site of Ge, neutral, with its carrier, as in a heavily doped crystal", "series": ["Guests on sites of Ge at the intrinsic stacking fault on (1 1 1) in diamond-cubic Ge"], "definition": "A segregation energy is that of the cell with the guest at a site, less that with it at the reference, 12.7 Å from the fault's middle. A negative one means that the fault binds the guest. The record is for this charge alone, which needn't be the stable one. The dopant's carrier stays in the cell, at 2.3×10²⁰ per cm³, so a shallow one stands for a heavily doped crystal, and not for a lone neutral dopant.", "method": "r²SCAN in VASP 6.6.1, with plane waves and PAW, in a fixed periodic cell of 192 sites, in which the faults lie 26 Å apart and the guest 13.9 Å from its images. The learned potential PET-MAD, which knows no charge, relaxed 20 starts, with the guest or its neighbours pushed off each site. r²SCAN relaxed every atom, from each ideal site, shaken and without symmetry. It took the PAW files Ge and Bi_d, and our own optimiser moved the atoms. Any Bader charges are critic2's, on VASP's grid, and any moments are within the PAW spheres. The plane waves had a cutoff of 350 eV, with Gaussian smearing of 0.05 eV, and energies are taken to zero width. It was relaxed on 3×3×1 k-points, and its energy is on 5×5×2. Each final structure was run with and without spin, on the coarser mesh, unless it had closed shells and a gap of over 0.4 eV, and the lower state kept. HSE06 and PBEsol repeated the main sites as single points on r²SCAN's structures, at 350 and 350 eV. The structures were scaled by 1.004 for PBEsol, which brings the pure host to that functional's own volume. HSE06 began from r²SCAN's spin, at the one k-point (¼, ¼, ¼) and with a coarser grid for the orbitals, and its energies add r²SCAN's change from those to its own mesh and grid. There is no spin–orbit coupling, and no vibration or temperature. Neighbours are listed out to 3.00 Å, or to 1.22 times the nearest one's distance if that is more. The clean fault's and the perfect crystal's values are from smaller cells, with their own meshes and cutoffs.", "known_errors": "No segregation energy has been checked against a measurement. Wider or longer cells moved ten guests' energies by 0.003 eV (3%) on average, and at most by 0.019. A search with about three times the starts, and harder shakes, changed one of 32 cases drawn at random by over 0.01 eV: an interstitial H, by 0.08. None of those guests had a lone pair. Any checks and tests that are quoted were made in another program, our DFT code, on like cells. On 33 cases in semiconductors, the two programs' segregation energies differed on average by 0.005 eV (2%) in r²SCAN and 0.004 (2%) in HSE06, and at most by 0.04 of 1.5 eV.", "doubts": ["Some of these results are doubtful; see the notes after them."], "segregation_energy_on_the_site_nearest_the_fault's_middle_eV": {"r2SCAN": -0.108, "HSE06": -0.106, "PBEsol": -0.077}, "agreement": "The methods agree on the sign. They span 0.031, or 32% of their mean size.", "sites": [{"height_ang": -0.41, "segregation_energy_eV": {"r2SCAN": -0.108, "HSE06": -0.106, "PBEsol": -0.077}, "r2SCAN": {"without_the_guest": {"stacking": "hexagonal", "neighbours_ang": "3 Ge at 2.462, 1 Ge at 2.476"}, "neighbours_ang": "3 Ge at 2.706, 1 Ge at 2.716", "move_off_the_site_ang": 0.0, "bader_charge_e": 0.1, "segregation_on_the_coarser_mesh_eV": -0.08}}, {"height_ang": -2.89, "segregation_energy_eV": {"r2SCAN": -0.062, "HSE06": -0.058, "PBEsol": -0.053}, "r2SCAN": {"without_the_guest": {"stacking": "hexagonal", "neighbours_ang": "3 Ge at 2.460, 1 Ge at 2.476"}, "neighbours_ang": "3 Ge at 2.700, 1 Ge at 2.710", "move_off_the_site_ang": 0.0, "bader_charge_e": 0.0, "segregation_on_the_coarser_mesh_eV": -0.057}}, {"height_ang": -3.71, "segregation_energy_eV": {"r2SCAN": -0.054}, "r2SCAN": {"without_the_guest": {"stacking": "cubic", "neighbours_ang": "4 Ge at 2.460"}, "neighbours_ang": "4 Ge at 2.701", "move_off_the_site_ang": 0.0, "bader_charge_e": 0.1, "segregation_on_the_coarser_mesh_eV": -0.032}}, {"height_ang": -10.27, "segregation_energy_eV": {"r2SCAN": -0.005}, "r2SCAN": {"without_the_guest": {"stacking": "cubic", "neighbours_ang": "4 Ge at 2.459"}, "neighbours_ang": "4 Ge at 2.698", "move_off_the_site_ang": 0.0, "bader_charge_e": 0.1, "segregation_on_the_coarser_mesh_eV": -0.002}}, {"height_ang": -12.73, "role": "the reference", "stands_at_eV": 0.0, "r2SCAN": {"without_the_guest": {"stacking": "cubic", "neighbours_ang": "4 Ge at 2.459"}, "neighbours_ang": "3 Ge at 2.697, 1 Ge at 2.701", "move_off_the_site_ang": 0.0, "bader_charge_e": 0.0}}], "relaxation_volume_at_the_reference_from_the_cell's_pressure_r2SCAN_ang3": 23.1, "clean_fault_r2SCAN": {"energy_mJ_per_m2": 77.3, "expansion_along_the_normal_ang": 0.038, "volume_for_each_site_ang3": 22.94}, "perfect_crystal_r2SCAN": {"space_group": "Fd-3m (227)", "unstrained_cell_to_which_the_indices_refer": {"a_ang": 5.68, "b_ang": 5.68, "c_ang": 5.68, "alpha": 90.0, "beta": 90.0, "gamma": 90.0}, "bulk_modulus_at_fixed_shape_and_sites_GPa": 73, "unstrained_gap_on_its_own_denser_mesh_eV": 0.37}, "structures_r2SCAN": {"about": "The atoms are those nearest the guest, in Å from it, with z along the fault's normal.", "cell_ang": [[12.049, -6.957, 0.0], [0.0, 13.913, 0.0], [0.0, 0.0, 26.272]], "at_a_height_of_-0.41_ang": ["Bi 0.000 0.000 0.000", "Ge 2.207 1.274 0.910", "Ge 0.000 -2.548 0.910", "Ge -2.206 1.275 0.910", "Ge 0.000 0.000 -2.716", "Ge -4.074 -0.010 -0.003", "Ge 4.075 -0.010 -0.002", "Ge 2.030 3.534 -0.003", "Ge -2.045 -3.525 -0.004", "Ge 2.046 -3.525 -0.003", "Ge -2.028 3.535 -0.003", "Ge 0.000 -2.365 -3.336", "Ge -2.048 1.184 -3.336", "Ge 2.048 1.183 -3.337", "Ge -2.034 1.174 3.365", "Ge 2.035 1.175 3.365", "Ge 0.000 -2.350 3.365", "Ge 0.001 0.000 4.113"], "at_the_reference": ["Bi 0.000 0.000 0.000", "Ge 2.199 1.270 -0.904", "Ge -0.001 -2.540 -0.904", "Ge -2.201 1.270 -0.904", "Ge -0.001 0.000 2.701", "Ge 2.027 3.533 0.007", "Ge 4.073 -0.010 0.007", "Ge -2.047 -3.522 0.007", "Ge 2.045 -3.522 0.007", "Ge -4.074 -0.010 0.007", "Ge -2.028 3.533 0.007", "Ge -2.050 -1.183 3.324", "Ge 2.048 -1.183 3.324", "Ge -0.001 2.366 3.324", "Ge 2.028 1.171 -3.345", "Ge -0.001 -2.342 -3.345", "Ge -2.029 1.171 -3.344"]}, "notes_on_the_results": {"doubts": ["In HSE06 a structure had a closed gap at its one k-point."]}, "run_times": ["r²SCAN relaxation of the perfect crystal, in VASP (2 atoms): 169 s on 16 vCPUs (AMD EPYC).", "r²SCAN relaxation of a fault, with single points of it and of the perfect crystal, in VASP (16 atoms): 243 s on 32 vCPUs (AMD EPYC).", "a search of a guest's sites and forms on the learned potential PET-MAD (192 atoms): 133 s on 16 vCPUs (AMD EPYC).", "r²SCAN runs of the wide cell without a guest, in VASP, 2 runs (192 atoms): 1,262 to 3,883 s each on 32 vCPUs (AMD EPYC).", "r²SCAN relaxation and single point of a guest at one site, in VASP, 5 runs (192 atoms): 8,758 to 13,443 s each on 32 vCPUs (AMD EPYC).", "HSE06 single points on r²SCAN's structures, in VASP, 3 runs (192 atoms): 2,501 to 2,715 s each on 32 vCPUs (AMD EPYC).", "PBEsol search for the perfect crystal's volume, in VASP (2 atoms): 15 s on 16 vCPUs (AMD EPYC).", "PBEsol single points on r²SCAN's structures, in VASP, 3 runs (192 atoms): 5,185 to 7,533 s each on 32 vCPUs (AMD EPYC, Intel Xeon)."]}